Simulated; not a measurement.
{"formula": "FrSr2Nb3O10", "space_group": "P4/mmm", "property": "band gap", "method": {"name": "HSE06, without phonons or spin–orbit coupling, but for the values that name the coupling", "program": "dft", "known_error": "In our tests on 25 oxides of early transition metals to which it gave 2 to 4 eV, HSE06 missed the measured gap, mostly an edge of absorption, by 0.4 eV on average, and was usually too wide."}, "notes": ["The change that spin–orbit coupling makes to the gap is from HSE06 made self-consistent with it.", "The remaining notes are on the crystal's structure and ground state.", "Nearly all the compounds of Fr from which the hull is built are copies of like elements' compounds, so a missing competing phase is likelier than usual."], "values": {"band_gap_eV": 2.87, "gap_type": "indirect", "valence_top_at": "A", "conduction_bottom_at": "Γ", "least_direct_gap_eV": 3.34, "least_direct_gap_at": "Γ", "band_gap_with_spin_orbit_eV": 2.87, "least_direct_gap_with_spin_orbit_eV": 3.31}, "structure": {"cell": {"a": 3.949, "c": 15.52}, "sites": [["Fr", "1a", 0, 0, 0], ["Sr", "2g", 0, 0, 0.3572], ["Nb", "1d", 0.5, 0.5, 0.5], ["Nb", "2h", 0.5, 0.5, 0.2203], ["O", "2e", 0, 0.5, 0.5], ["O", "2h", 0.5, 0.5, 0.1068], ["O", "2h", 0.5, 0.5, 0.3745], ["O", "4i", 0, 0.5, 0.2464]], "relaxed_in": "r²SCAN", "starting_structure": "a guess, made by putting other elements into another crystal's structure, with its cell estimated from like compounds, by learned potentials and a fit to DFT's volumes"}, "ground_state": {"method": "r²SCAN", "program": "dft", "energy_above_hull_meV_per_atom": 0, "band_gap_eV": 1.96, "band_gap_with_spin_orbit_eV": 1.96, "magnetic_order": "none"}, "run_times": {"this_property": ["HSE06 single point with band energies (16 atoms, 36 k-points, bands at 4 k-points): 18 s on 16 vCPUs (AMD EPYC).", "HSE06 single point (16 atoms, 18 k-points): 12 s on 16 vCPUs (AMD EPYC).", "HSE06+SOC single point (16 atoms, 18 k-points): 1.7 min on 32 vCPUs (AMD EPYC).", "Together these used 63 vCPU-minutes."]}}